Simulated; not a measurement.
{"film": "amorphous InGaZnO₄", "defect": "an added O₂ molecule", "series": "O₂ molecules in amorphous InGaZnO₄, from site to site", "method": "Plane-wave PAW DFT in our DFT code, at the one k-point (¼, ¼, ¼) and at the film's own fixed lattice. r²SCAN found the structures, with the middle of a smooth cutoff at 330 eV in the searches and then at 540 eV. HSE06, DD-PBE0 and HISS are single points at those structures, at 510 eV. DD-PBE0 has 1/ε∞ = 0.276 of exact exchange, by the film's calculated ε∞, and HISS is a double range-separated hybrid. An even number of electrons was relaxed without spin, and then tested for a lower magnetic state in r²SCAN, but not in the hybrids. \"HSE06, relaxed\" is no single point, but has each structure converged again in HSE06. At each charge DFT relaxed starting structures about the site. Where a first round of those gave a form of the wanted sort, with an even number of electrons, a learned potential proposed more. The lowest form of that sort was taken, which needn't be the lowest in the cell. Where hops were searched, it then settled, step by step, into any lower minimum that it reaches with its charge kept, either over less than 0.2 eV or, if that minimum is no hop away, by a way no higher than its lowest hop. The film wasn't annealed about it. The two added O stay bonded: as a molecule at 0, a superoxide at −1 and a peroxide at −2. Unlike other even forms, the molecule was relaxed with spin, as a triplet, and has to keep at least 1.4 of its spin of 2 on its own atoms. Two separate added O may lie lower, and so may the charge −4, as two oxide ions. The first starts lay within about 3.5 Å of the chosen O, and were followed wherever they relaxed to. No dispersion correction was added, which would lower a molecule's energy in the film. Its turning and rattling are treated as harmonic vibrations, which is crude in a wide void. A hop moves the defect by over 1.5 Å, or changes which anions are bonded to each other. It keeps its charge all the way, and in r²SCAN has a barrier back of at least 0.15 eV. Ways on which the charge leaves for a band weren't aimed at, and don't count. A hop may only cross the void that it's in, and leaving that can take several times as much, so the lowest doesn't show how mobile it is. It starts beside its cell's widest void, so the barriers to leaving that are probably higher than those between narrower places. Only the triplet's moves to other voids were aimed at, and at most sites only to those in which the molecule has at least 1.6 of its spin. That shuts out narrow voids, and any where it shares its spin with the film's O. A way counts if it keeps 1.4 at every minimum, though it may have less at a saddle. Splitting, or bonding to the film's O as a singlet, may be easier. A hop's barrier is r²SCAN's highest saddle over the start, with no zero-point energy or correction for images. Where it has several, those within 0.1 eV of that one were tested too, and some lower ones, as where its prefactor is large. Its rate adds the waiting time over any of them that lengthens the wait by a quarter or more in some method. An untested one may still be the slowest. A rate is along that one way, and counts no time in any minimum but the start. A hop's end may fall further. A single hop may be undone, so these aren't the activation energies of diffusion. Climbing-image nudged elastic bands (NEBs) ran towards the likeliest neighbouring minima. A saddle was sought at each hump, and any that converged was relaxed down both sides, until saddles, or NEBs with no hump, joined the two ends, or a few rounds had run. The lowest hops found are given, with each sort of end in turn. Rates are from harmonic transition-state theory with quantum modes and no thermal expansion, times Skodje and Truhlar's tunnelling factor for a parabolic barrier. A prefactor is one saddle's rate divided by exp(−barrier/kT), so it includes the zero-point energy, which the barrier leaves out. Every method's rate has r²SCAN's prefactor, in which any other mode within 15 cm⁻¹ of zero counts as 15. The modes are the whole cell's, at the lower cutoff. Structures and charges are r²SCAN's. A way that was still unjoined after a few rounds of NEBs was dropped, unless those put it under every joined hop, in which case more were run. In, Ga and Zn count as bonded to O, F or N within 2.65, 2.35 and 2.5 Å, and to Cl within 0.35 more. Two anions are bonded within 2.1 Å, or 2.3 with Cl. A metal's count of O leaves out an added O₂. Its bond to O is broken or made if it passes that length by 0.15 Å on both sides.", "film's_making": "The film is modelled by 8 cubic, periodic and stoichiometric cells of 168 atoms, with no surface and no hydrogen of their own. A learned potential cooled each from a melt, at 10 K/ps from 1,900 to 700 K, at no pressure. r²SCAN relaxed the cells to zero pressure, though a cube keeps a shear stress of about 1 GPa, and aged them: it put a vacancy (neutral, and +2) or a proton at each O, or a hydride beside each metal atom, relaxed, undid that and relaxed again, and kept any form that was over 0.04 eV lower with no O–O or metal–metal bond. A wider search can still find lower ones. A sputtered or ALD film isn't made so, and its structure may differ.", "known_errors": "At 14 sites of seven such defects in two compositions, r²SCAN's search was repeated with about twice the starts and paths. Two, of F and Cl in an O's place, found lower starts and hadn't ended. Of the others' 14 lowest barriers, eight stayed within 0.05 eV, and six fell, by 3 to 23%, so a lower hop is often missed. Converged again in cells four times as large, in r²SCAN at the lower cutoff, 13 barriers moved by 0.06 eV (root mean square; 4% of their mean), and one of them by about 20%. Another, which moves 26 atoms, didn't converge there. At the same structures, 94 r²SCAN barriers, none of them O₂'s, differed in VASP by 0.05 eV (root mean square; 4% of their mean), and the oxide ion's by 9%. Against the RPA at the same structures, 131 barriers of F, Cl, N₂ and the oxide ion differed by 8% in r²SCAN, 4% in HSE06, 5% in DD-PBE0 and 14% in HISS (root mean squares, over their mean of 1.3 eV). These defects' prefactors weren't tested, and nor was the harmonic approximation.", "lab_check": "We know of no measured barrier or rate that is surely this defect's, so these values are unchecked.", "cell": {"atoms": "In24 Ga24 Zn24 O96", "side_Å": 12.96, "film's_density_g/cm³": 5.84}, "site": "cell 4, site 75, an O that was chosen beside its cell's widest void", "charges": [{"charge": "0", "start": {"it_is": "a triplet O₂ molecule", "bonds": ["O–O at 1.206 Å"], "its_anions": [{"atom": "O", "its_metals_(and_how_many_O_each_has)": "In at 2.63 Å (4 O)", "Bader_charge_e": -0.11, "spin": 0.86}, {"atom": "O", "its_metals_(and_how_many_O_each_has)": "none", "Bader_charge_e": 0.04, "spin": 1.01}]}, "other_charges'_lowest_forms,_with_electrons_at_the_conduction_edge": {"−1": {"away_Å": 1.1, "over_this_start,_with_that_move_but_no_barrier_eV": {"r²SCAN": -0.02, "HSE06": -0.18, "DD-PBE0": -0.59, "HISS": -0.62, "HSE06, relaxed": -0.21}}, "−2": {"away_Å": 3.1, "over_this_start,_with_that_move_but_no_barrier_eV": {"r²SCAN": -0.35, "HSE06": -0.65, "DD-PBE0": -1.46, "HISS": -1.43, "HSE06, relaxed": -0.71}}}, "search": "12 relaxations at neighbouring places, 6 NEBs and 7 saddles, some of which may be the same", "hops": [{"hop": "O₂ moves to another place", "its_move_Å": 5.08, "saddles_on_the_way": 2, "film's_change": {"furthest_move": "O by 5.29 Å", "move_over_0.5_Å": "4 O, 3 Zn and 1 In", "bonds_broken": "1 In–O and 4 Zn–O", "bonds_made": "1 In–O and 4 Zn–O"}, "saddle": {"its_unstable_mode_moves_most": "O", "bonds": ["O–O at 1.239 Å"], "its_anions": [{"atom": "O", "its_metals_(and_how_many_O_each_has)": "Zn at 2.38 Å (4 O), In at 2.39 Å (5 O)", "Bader_charge_e": -0.16, "spin": 0.8}, {"atom": "O", "its_metals_(and_how_many_O_each_has)": "none", "Bader_charge_e": -0.08, "spin": 0.88}], "moving_O's_metals": "Zn at 2.38 Å (4 O), In at 2.39 Å (5 O)", "atoms_within_3.5_Å_of_the_moving_O_xyz": "O 0.00 0.00 0.00; O 0.06 1.16 0.43; Zn -1.84 -0.48 1.44; In 1.75 0.58 -1.53; O -0.13 -0.88 2.28; O -2.35 0.96 0.12; O 2.57 0.34 0.54; O -0.06 1.45 -2.32; Ga -1.76 1.42 -1.55; O 1.42 -1.28 -2.19; In 1.62 0.38 2.61", "imaginary_wavenumber_cm⁻¹": 66}, "end": {"it_is": "a triplet O₂ molecule", "bonds": ["O–O at 1.221 Å"], "its_anions": [{"atom": "O", "its_metals_(and_how_many_O_each_has)": "none", "Bader_charge_e": -0.03, "spin": 0.94}, {"atom": "O", "its_metals_(and_how_many_O_each_has)": "Zn at 2.37 Å (4 O)", "Bader_charge_e": -0.16, "spin": 0.81}]}, "end_over_the_start_eV": {"r²SCAN": 0.75, "HSE06": 1.0, "DD-PBE0": 1.01, "HISS": 1.09, "HSE06, relaxed": 0.99}, "barrier_eV": {"r²SCAN": 1.81, "HSE06": 2.16, "DD-PBE0": 2.19, "HISS": 2.35, "HSE06, relaxed": 2.14}, "barrier's_range_across_methods": {"eV": 0.54, "percent_of_their_mean": 25}, "zero-point_change_eV": -0.02, "rates": {"100 °C": {"prefactor_THz": 1.9, "log10_of_the_rate_per_second": {"r²SCAN": -12.2, "HSE06": -16.9, "DD-PBE0": -17.3, "HISS": -19.5, "HSE06, relaxed": -16.6}, "range_in_decades": 7.3}, "250 °C": {"prefactor_THz": 1.6, "log10_of_the_rate_per_second": {"r²SCAN": -5.2, "HSE06": -8.6, "DD-PBE0": -8.9, "HISS": -10.4, "HSE06, relaxed": -8.4}, "range_in_decades": 5.2}, "400 °C": {"prefactor_THz": 1.5, "log10_of_the_rate_per_second": {"r²SCAN": -1.4, "HSE06": -4.0, "DD-PBE0": -4.2, "HISS": -5.4, "HSE06, relaxed": -3.9}, "range_in_decades": 4.0}}}], "barriers_of_the_other_hops_that_were_found,_in_r²SCAN_at_the_lower_cutoff_eV": [1.92, 2.67], "notes": ["In r²SCAN, HSE06, DD-PBE0, HISS and relaxed HSE06, another charge's lowest form lies under the top of every hop that was found, so it may sooner change its charge in a film that has free electrons. Doing so in place may take more."]}], "note_on_the_runs": "A run of rough relaxations has up to four, with the time of all and the steps of the longest.", "run_times": ["rough r²SCAN relaxations of a search, in our DFT code, 3 runs (170 atoms): 1,628 to 4,031 s each on 8 vCPUs (Intel Xeon).", "rough r²SCAN bands, with their saddles and descents, in our DFT code, 6 runs (170 atoms): 2,413 to 8,598 s each on 8 vCPUs (AMD EPYC, Intel Xeon).", "r²SCAN saddle search and single point, in our DFT code (170 atoms): 672 s on 16 vCPUs (AMD EPYC).", "single points in HSE06, DD-PBE0, HISS, with the search for lower states, in our DFT code, 2 runs (170 atoms): 199 to 334 s each on one H100.", "HSE06 saddle search and single point, in our DFT code (170 atoms): 134 s on one H100.", "r²SCAN relaxation and single point, in our DFT code (170 atoms): 1,138 s on 16 vCPUs (Intel Xeon).", "HSE06 relaxation and single point, in our DFT code (170 atoms): 79 s on one H100.", "the whole cell's rough r²SCAN force constants, by finite differences, in our DFT code, 2 runs (170 atoms): 331 to 355 s each on one H100."]}